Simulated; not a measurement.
{"formula": "La2Zn3In3", "space_group": "Pmmm", "property": "plasma frequency and Fermi velocity", "method": {"name": "r²SCAN", "program": "The DFT code and BoltzTraP2 26.3.1", "known_error": "In our tests on 28 metals, its plasma frequencies missed the measured ones by 13% in the median and were mostly too high, most of all in the magnets Fe and FeSn, at 1.7 and 2.6 times the measured."}, "notes": ["BoltzTraP2 interpolated the bands from 183 irreducible k-points. The sums over the Fermi surface are at 300 K, without spin–orbit coupling. The plasma frequency is Drude's, unscreened. All electrons are taken to have one mean free path λ, which isn't calculated. Correlations that make electrons heavier are left out."], "values": {"plasma_frequency_eV": 4.03, "rms_fermi_velocity_1e5_m_per_s": 5.51, "resistivity_times_mean_free_path_1e-16_ohm_m2": 18.0, "lowest_plasma_frequency_eV": 3.22, "highest_plasma_frequency_eV": 4.8, "resistivity_times_mean_free_path_along_best_axis_1e-16_ohm_m2": 12.7, "resistivity_times_mean_free_path_along_worst_axis_1e-16_ohm_m2": 27.9}, "structure": {"cell": {"a": 4.658, "b": 4.463, "c": 9.448}, "sites": [["La", "2q", 0, 0, 0.2434], ["Zn", "1e", 0, 0.5, 0], ["Zn", "2t", 0.5, 0.5, 0.2711], ["In", "1b", 0.5, 0, 0], ["In", "1d", 0.5, 0, 0.5], ["In", "1g", 0, 0.5, 0.5]], "relaxed_in": "r²SCAN", "starting_structure": "a guess, made by putting other elements into a known structure and scaling its cell"}, "ground_state": {"method": "r²SCAN", "program": "dft", "energy_above_hull_meV_per_atom": 200, "magnetic_order": "none"}, "notes_on_the_results": {"notes": ["The plasma frequency is 4.80 eV along b, 3.92 along a and 3.22 along c, with a root mean square of 4.03. On their own k-mesh, these sums have 0.50 states per eV and atom at the Fermi level.", "The resistivity times λ is 12.7 × 10⁻¹⁶ Ω m² along b, 19.1 along a and 27.9 along c, with a harmonic mean of 18.0."]}, "run_times": {"this_property": ["r²SCAN single point with band energies (8 atoms, 216 k-points, bands at 80 k-points): 18 s on 4 vCPUs (AMD EPYC).", "r²SCAN single point with band energies, 2 runs (8 atoms, 216 k-points): 13 s (bands at 183 k-points) and 14 s (bands at 320 k-points) on 16 vCPUs (AMD EPYC).", "BoltzTraP2, band interpolation and Boltzmann transport, 2 runs (8 atoms, 6 bands): 5 s (80 irreducible k-points) and 5 s (183 irreducible k-points) on 4 vCPUs (AMD EPYC).", "Together these used 9.1 vCPU-minutes."]}}